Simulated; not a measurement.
{"property": "nucleation of a metal on a surface: a small cluster, flat against heaped", "metal": "Sb", "atoms": 5, "substrate": "Ru(0001), with a full layer of H in fcc hollows", "series": ["Sb clusters on Ru(0001), with a full layer of H in fcc hollows, by the number of atoms", "Clusters of 5 atoms on Ru(0001), with a full layer of H in fcc hollows, by the metal", "Clusters of 5 Sb atoms, by the substrate"], "slab": "The slab was cut from the bulk crystal, with 4 atomic layers. The lowest 2 are held at the bulk's places. Its cell has 80 atoms.", "method": "Plane-wave PAW DFT, with a dipole correction, a 3×3 k-mesh and 0.15 eV of Gaussian smearing, from which the energies are extrapolated to none. r²SCAN+rVV10 (cutoff 510 eV) chose the structures. RPBE (510 eV) and PBEsol (510 eV) relaxed those again wherever they give a value, with no wider search. All are on r²SCAN+rVV10's lattice. In the DFT code each final energy had a search for lower electronic states with collinear spins, which doesn't try every magnetic order. There is no spin–orbit, zero-point or thermal term, and no vibrations were calculated. The free atom is in each method's lowest state, which needn't be the real atom's.", "search": "The learned potentials PET-MAD-S v1.6.0 and PET-OMat-S v1.0.0 (with D3) and a third one relaxed 490 random, grown and altered starts, and any that split or came within 4.3 Å of its periodic image was dropped. r²SCAN+rVV10 at 450 eV on a 2×2 k-mesh shifted off Γ began to relax 22 of their low structures, and went on with 3, of which 2 had the full settings. A potential also chose some of the relaxations' steps, but every structure here ends on DFT's own forces (at most 0.06 eV/Å, or 0.08 in the other relaxed methods).", "definitions": "A cluster is heaped if an atom sits on top of others, or stands over 1.2 Å above one and clearly further from the slab, so an upright one counts. Any other is called flat, and can be tilted, puckered or even three-dimensional. Either may be a saddle. One under which a bond of the slab has parted counts apart, as reacted. Reactions, alloying and defects weren't searched for. But for their difference, the energies are of the lower of flat and heaped, and a positive binding is a gain.", "known_errors": "This method missed our own marks against measurements. In r²SCAN+rVV10, dimers' binding on metals had a median error of 47% (0.09 eV; always guessing the measured median gives 34%), too strong in 6 of 14, with the right sign in 10 of 11 changes over 0.1 eV. Lone atoms' binding, nearly all on metals, had a median error of 26% (0.53 eV; always guessing the measured median gives 15%), too strong in 21 of 26, with the right sign in 48 of 62 changes over 0.1 eV. Whether the flat cluster of six is the lower gave the observed wetting in 50 of 59 pairs, and wrongly said 'wets' in 9 and 'does not wet' in 0, while guessing that metals alone are wetted gets 50. No nitride, silica or passivated face was among these. A search of twice the effort from another seed, on 25 random pairs of this sort, ended over 0.1 eV lower for 8 of 129 structures and as much higher for 1 (by at most 1.2 eV, or 11% of that one's binding against free atoms). It found 6 forms that the first hadn't, and missed 3. With a denser mesh (and a metal one layer thicker) or a wider sheet, the binding per atom of 12 clusters of four against free atoms moved by at most 0.09 eV (2%). Heaped less flat moved by at most 0.11 eV (10% of its mean size), but for one case whose new search missed the lowest heap, by 2.0 eV.", "doubts": ["Some of these results are doubtful; see the notes after them."], "energies_eV": {"heaped less flat, for the whole cluster (positive if flat is lower)": {"r²SCAN+rVV10": 1.66, "RPBE": 1.12, "PBEsol": 1.69}, "binding per atom, against lone adatoms": {"r²SCAN+rVV10": -0.18, "RPBE": -0.18, "PBEsol": -0.13}, "binding of the last atom, against a lone adatom": {"r²SCAN+rVV10": -0.33, "RPBE": -0.36, "PBEsol": -0.25}, "binding per atom, against free atoms": {"r²SCAN+rVV10": 3.19, "RPBE": 2.42, "PBEsol": 3.59}, "binding against two clusters, of 3 and 2 atoms": {"r²SCAN+rVV10": -0.61, "RPBE": -0.62, "PBEsol": -0.47}}, "agreement_on_the_sign": {"heaped less flat, for the whole cluster (positive if flat is lower)": "all 3 methods agree", "binding per atom, against lone adatoms": "all 3 methods agree"}, "structures_in_r²SCAN+rVV10": {"surface_cell_ang": [[10.79, 0.0], [-5.39, 9.34]], "flat": {"shape": "planar", "raised_atoms": 0, "distances_between_neighbours_ang": [3.13, 3.14, 3.15, 3.23, 3.24, 3.46, 3.46], "each_atom's_nearest_in_the_slab_ang": ["Ru 2.61, Ru 2.68, Ru 2.70, H 2.74, H 2.86, H 2.94", "Ru 2.59, Ru 2.70, Ru 2.70, H 2.76, H 2.76", "Ru 2.61, Ru 2.68, Ru 2.70, H 2.74, H 2.86, H 2.95", "H 2.61, Ru 2.63, Ru 2.65, H 2.70, Ru 2.73", "Ru 2.63, Ru 2.65, H 2.70, Ru 2.73"], "heights_over_the_clean_slab's_highest_atom_but_H_ang": [2.35, 2.4, 2.35, 2.3, 2.3], "largest_move_of_a_slab_atom_but_H_ang": 0.44, "bader_charge_e": 1.4, "atoms'_Hirshfeld_moments_muB": [0.0, 0.0, 0.0, 0.0, 0.0], "moment_of_the_cell_muB": 0.0, "work_function_eV": 4.39, "binding_within_the_cluster_lifted_off_and_frozen_eV": 6.35, "binding_of_that_frozen_cluster_to_the_slab_eV": 9.62, "distance_to_its_periodic_image_ang": 4.5, "atoms_from_its_middle_ang": ["Sb 1.57 1.75 0.01", "Sb 0.00 -1.33 0.06", "Sb -1.57 1.75 0.01", "Sb -3.13 -1.09 -0.04", "Sb 3.12 -1.09 -0.04"], "nearest_slab_atoms_ang": ["Ru 0.00 -2.52 -2.24", "H -5.39 -0.81 -1.30", "Ru -2.73 2.27 -2.28", "Ru 2.73 2.27 -2.28", "Ru -4.07 -0.10 -2.28", "Ru 4.08 -0.10 -2.28", "Ru 2.73 -2.48 -2.25", "Ru -2.73 -2.48 -2.26", "Ru -1.39 -0.11 -1.91", "Ru 1.39 -0.11 -1.91", "H -4.05 -3.31 -1.26", "H 4.05 -3.31 -1.26", "Ru 0.00 2.30 -2.12", "H 2.75 3.84 -1.31", "H -2.75 3.84 -1.31", "H 1.37 -3.31 -1.28", "H -1.38 -3.31 -1.28", "H -4.10 1.50 -1.29", "H 4.11 1.50 -1.29", "H 0.00 3.89 -1.27", "H 0.00 -0.83 -3.06", "H 1.31 1.38 -3.15", "H -1.31 1.38 -3.15", "H -2.61 -0.86 -3.19", "H 2.61 -0.86 -3.19"]}, "heaped": {"shape": "three-dimensional", "raised_atoms": 1, "distances_between_neighbours_ang": [2.87, 2.88, 2.88, 3.17, 3.17, 3.54, 3.54], "each_atom's_nearest_in_the_slab_ang": ["Ru 2.60, Ru 2.70, Ru 2.70, H 2.79, H 2.79", "Ru 2.65, H 2.66, Ru 2.70, Ru 2.77, H 2.81, H 2.97", "Ru 2.65, H 2.66, Ru 2.70, Ru 2.77, H 2.82, H 2.98", "H 2.66, H 2.66, Ru 2.67, Ru 2.67, Ru 2.73", "Ru 3.77"], "heights_over_the_clean_slab's_highest_atom_but_H_ang": [2.3, 2.41, 2.41, 2.35, 4.37], "largest_move_of_a_slab_atom_but_H_ang": 0.6, "bader_charge_e": 1.01, "atoms'_Hirshfeld_moments_muB": [0.0, 0.0, 0.0, 0.0, 0.0], "moment_of_the_cell_muB": 0.0, "work_function_eV": 4.25, "binding_within_the_cluster_lifted_off_and_frozen_eV": 8.41, "binding_of_that_frozen_cluster_to_the_slab_eV": 5.9, "distance_to_its_periodic_image_ang": 6.6, "atoms_from_its_middle_ang": ["Sb 2.45 1.41 -0.47", "Sb 1.18 -1.49 -0.36", "Sb -0.70 1.77 -0.36", "Sb -2.35 -1.36 -0.41", "Sb -0.58 -0.33 1.60"], "nearest_slab_atoms_ang": ["Ru 3.56 2.06 -2.72", "Ru 0.83 -2.70 -2.69", "Ru -1.92 2.07 -2.69", "H -3.24 -3.49 -1.73", "H -4.64 -1.06 -1.73", "H 2.20 -3.51 -1.76", "H -1.94 3.67 -1.76", "Ru -3.27 -0.29 -2.68", "Ru -1.88 -2.69 -2.68", "Ru 2.24 -0.31 -2.54", "Ru 0.86 2.09 -2.54", "Ru -0.54 -0.31 -2.17", "H 4.92 1.29 -1.74", "H 3.58 3.62 -1.75", "H 3.62 -1.11 -1.71", "H 0.85 3.69 -1.71", "H -0.54 -3.51 -1.71", "H -3.31 1.29 -1.71", "H -1.74 -1.00 -3.49", "H -0.50 1.13 -3.45", "H 0.73 -0.99 -3.45", "H 2.13 1.23 -3.65"]}}, "lone_adatom": {"binding_against_the_free_atom_eV": {"r²SCAN+rVV10": 3.37, "RPBE": 2.6, "PBEsol": 3.71}, "in_r²SCAN+rVV10": {"each_atom's_nearest_in_the_slab_ang": ["Ru 2.63, Ru 2.63, Ru 2.63, H 2.94, H 2.94, H 2.94"], "heights_over_the_clean_slab's_highest_atom_but_H_ang": [2.2], "largest_move_of_a_slab_atom_but_H_ang": 0.1, "bader_charge_e": 0.38, "atoms'_Hirshfeld_moments_muB": [0.0], "moment_of_the_cell_muB": 0.0, "work_function_eV": 4.8}}, "free_atom's_unpaired_electrons": {"r²SCAN+rVV10": 3.0, "RPBE": 3.0, "PBEsol": 3.0}, "clean_slab_in_r²SCAN+rVV10": {"work_function_eV": 5.06}, "other_runs": "Those of the lone adatom, the clean slab and the other references are in this pair's record of two atoms, and each smaller cluster's in its own.", "notes_on_the_results": {"doubts": ["The lone adatom has pushed an H beneath the metal's top layer. So a binding against lone adatoms counts that gain for every one of them, and doesn't say how atoms bind when they meet on the intact surface.", "With 5 Sb a learned potential gave a lower structure that came too near its periodic image, such as an endless chain, so a larger cell may hold a lower and longer shape."]}, "run_times": ["relaxations with a learned potential, and not DFT, 5 runs (85 atoms): 1 to 21 s each on one shared H100.", "search for a cluster's structures on the learned potential PET-MAD-S v1.6.0 (85 atoms): 430 s on 8 vCPUs (Intel Xeon).", "search for a cluster's structures on the learned potential PET-OMat-S v1.0.0 (85 atoms): 222 s on 8 vCPUs (Intel Xeon).", "r²SCAN+rVV10 points of a first look at a cluster, in the DFT code, 11 runs (85 atoms): 10 to 16 s each on one H100.", "r²SCAN+rVV10 points of a first look at a cluster (first steps chosen on PET-MAD-S v1.6.0, corrected to them), in the DFT code, 6 runs (85 atoms): 18 to 30 s each on one H100.", "r²SCAN+rVV10 points of a first look at a cluster (first steps chosen on PET-OMat-S v1.0.0, corrected to them), in the DFT code, 5 runs (85 atoms): 17 to 19 s each on one H100.", "r²SCAN+rVV10 points that relax a cluster, with the search for lower states (first steps chosen on PET-MAD-S v1.6.0, corrected to them), in the DFT code (85 atoms): 52 s on one H100.", "r²SCAN+rVV10 points that relax a cluster, with the search for lower states (first steps chosen on PET-OMat-S v1.0.0, corrected to them), in the DFT code (85 atoms): 46 s on one H100.", "RPBE points that relax a cluster, with the search for lower states (first steps chosen on PET-MAD-S v1.6.0, corrected to them), in the DFT code (85 atoms): 51 s on one H100.", "PBEsol points that relax a cluster, with the search for lower states (first steps chosen on PET-MAD-S v1.6.0, corrected to them), in the DFT code (85 atoms): 37 s on one H100.", "r²SCAN+rVV10 single points of a cluster lifted off its slab, with the search for lower states, in the DFT code, 2 runs (5 atoms): 10 to 11 s each on one H100.", "RPBE points that relax a cluster, with the search for lower states (first steps chosen on PET-OMat-S v1.0.0, corrected to them), in the DFT code (85 atoms): 30 s on one H100.", "PBEsol points that relax a cluster, with the search for lower states (first steps chosen on PET-OMat-S v1.0.0, corrected to them), in the DFT code (85 atoms): 31 s on one H100."]}